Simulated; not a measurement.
{"formula": "Sb4S3", "space_group": "R-3m", "property": "lattice thermal conductivity", "of": {"temperature_K": 300}, "method": {"name": "harmonic phonons by finite displacements in r²SCAN+rVV10", "program": "Our DFT code for the forces and phonopy 4.13 for the interpolation, with our own scripts for the force constants and sums", "known_error": "In our tests of r²SCAN, 11 of 136 crystals with a measured structure had an imaginary mode, and in 7 crystals whose lowest mode was at 20i to 73i cm⁻¹, VASP's lay within 9 cm⁻¹ of it."}, "notes": ["The electrons are smeared by 0.15 eV, which weakens any anomaly that comes from the Fermi surface.", "In a metal an imaginary mode can depend on the functional: in our test on a compound without moments, one of about 70i cm⁻¹ in r²SCAN was a real 75 in PBEsol.", "The k-points can move a metal's low modes far: in our tests a denser mesh raised one by half in one metal, and made a large imaginary one real in another.", "Wavevectors q are in the reciprocal axes of the conventional cell.", "The values leave out spin–orbit coupling."], "caution": "Some of these results are doubtful; see the notes after them.", "values": {"conductivity_W_per_m_K": null}, "structure": {"cell": {"a": 4.022, "c": 79.321}, "sites": [["Sb", "6c", 0, 0, 0.0342], ["Sb", "6c", 0, 0, 0.1834], ["Sb", "6c", 0, 0, 0.2554], ["Sb", "6c", 0, 0, 0.4627], ["S", "6c", 0, 0, 0.0954], ["S", "6c", 0, 0, 0.3161], ["S", "6c", 0, 0, 0.3898]], "relaxed_in": "r²SCAN+rVV10", "starting_structure": "a guess, made by putting other elements into another crystal's structure, and relaxing or resizing it with learned potentials"}, "ground_state": {"method": "r²SCAN+rVV10", "program": "our DFT code", "energy_above_hull_meV_per_atom": 77, "magnetic_order": "none"}, "notes_on_the_results": {"notes": ["No conductivity was calculated, since the Boltzmann equation needs every phonon to be real.", "The imaginary modes weren't calculated again with more k-points, although too few can make one where the bands are steep.", "There are imaginary modes at 2 of the 4 wavevectors that were calculated. The lowest calculated mode is 96i cm⁻¹ at q = (1/2, 0, 1/2). It has 67% of its kinetic energy on S and 33% on Sb. S moves furthest. So the crystal, as calculated, would distort at 0 K, unless zero-point motion prevents it. Heat can make such a structure stable, which harmonic phonons can't show.", "The remaining notes are on the crystal's structure and ground state.", "Learned potentials relaxed some other structures of this formula and put them higher, and DFT didn't calculate them, so one may still be lower."]}, "run_times": {"this_property": ["Our DFT code, r²SCAN+rVV10 single point, 50 runs: from 12 s (14 atoms, 200 k-points) to 2.1 min (28 atoms, 100 k-points) on 16 vCPUs (AMD EPYC), summing to 50 min.", "phonopy, phonon spectrum and thermal properties from given force constants (14 atoms): 3 s on 4 vCPUs (AMD EPYC).", "phonopy, phonon density of states from given force constants (14 atoms): 3 s on 4 vCPUs (AMD EPYC).", "Together these used 13 vCPU-hours."]}}